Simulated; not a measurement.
{"property": "nucleation of a metal on a surface: a small cluster, flat against heaped", "metal": "Ag", "atoms": 6, "substrate": "a free monolayer of MoS₂, with one top S in 16 missing", "series": ["Ag clusters on a free monolayer of MoS₂, with one top S in 16 missing, by the number of atoms", "Clusters of 6 atoms on a free monolayer of MoS₂, with one top S in 16 missing, by the metal", "Clusters of 6 Ag atoms, by the substrate"], "slab": "The sheet has the bulk crystal's lattice, and one atom is held so that it can't drift. Its cell has 47 atoms.", "method": "Plane-wave PAW DFT, with a dipole correction, a 2×2 k-mesh and 0.03 eV of Gaussian smearing, from which the energies are extrapolated to none. r²SCAN+rVV10 (cutoff 450 eV) chose the structures. PBEsol (420 eV) and rev-vdW-DF2 (420 eV) relaxed those again wherever they give a value, with no wider search. All are on r²SCAN+rVV10's lattice. HSE06+D3(BJ) (420 eV) gives single points on r²SCAN+rVV10's structures. In the DFT code each final energy had a search for lower electronic states with collinear spins, which doesn't try every magnetic order. There is no spin–orbit, zero-point or thermal term, and no vibrations were calculated. The free atom is in each method's lowest state, which needn't be the real atom's.", "search": "The learned potentials PET-MAD-S v1.6.0 and PET-OMat-S v1.0.0 (with D3) and a third one relaxed 506 random, grown and altered starts, and any that split or came within 4.3 Å of its periodic image was dropped. r²SCAN+rVV10 at 450 eV on a 1×1 k-mesh shifted off Γ began to relax 13 of their low structures, and went on with 4, of which 2 had the full settings. A potential also chose some of the relaxations' steps, but every structure here ends on DFT's own forces (at most 0.06 eV/Å, or 0.08 in the other relaxed methods).", "definitions": "A cluster is heaped if an atom sits on top of others, or stands over 1.2 Å above one and clearly further from the slab, so an upright one counts. Any other is called flat, and can be tilted, puckered or even three-dimensional. Either may be a saddle. One under which a bond of the slab has parted counts apart, as reacted. Reactions, alloying and defects weren't searched for. But for their difference, the energies are of the lower of flat and heaped, and a positive binding is a gain.", "known_errors": "This method missed our own marks against measurements. In r²SCAN+rVV10, dimers' binding on metals had a median error of 47% (0.09 eV; always guessing the measured median gives 34%), too strong in 6 of 14, with the right sign in 10 of 11 changes over 0.1 eV. Lone atoms' binding, nearly all on metals, had a median error of 26% (0.53 eV; always guessing the measured median gives 15%), too strong in 21 of 26, with the right sign in 48 of 62 changes over 0.1 eV. Whether the flat cluster of six is the lower gave the observed wetting in 50 of 59 pairs, and wrongly said 'wets' in 9 and 'does not wet' in 0, while guessing that metals alone are wetted gets 50. No nitride, silica or passivated face was among these. A search of twice the effort from another seed, on 25 random pairs of this sort, ended over 0.1 eV lower for 8 of 129 structures and as much higher for 1 (by at most 1.2 eV, or 11% of that one's binding against free atoms). It found 6 forms that the first hadn't, and missed 3. With a denser mesh (and a metal one layer thicker) or a wider sheet, the binding per atom of 12 clusters of four against free atoms moved by at most 0.09 eV (2%). Heaped less flat moved by at most 0.11 eV (10% of its mean size), but for one case whose new search missed the lowest heap, by 2.0 eV.", "doubts": ["The lone adatom sits in the cell's one vacancy, so a binding against lone adatoms or smaller clusters sets one cluster on one vacancy against parts that each have their own. It's far weaker than the binding of an atom that arrives over the perfect sheet, and a negative value doesn't mean that the atoms repel."], "energies_eV": {"binding per atom, against lone adatoms": {"r²SCAN+rVV10": -0.5, "PBEsol": -0.47, "rev-vdW-DF2": -0.42, "HSE06+D3(BJ)": -0.74}, "binding of the last atom, against a lone adatom": {"r²SCAN+rVV10": -0.28, "PBEsol": -0.35, "rev-vdW-DF2": -0.31}, "energy per atom over the bulk metal": {"r²SCAN+rVV10": 1.01, "PBEsol": 0.99, "rev-vdW-DF2": 0.91}, "binding per atom, against free atoms": {"r²SCAN+rVV10": 2.17, "PBEsol": 2.1, "rev-vdW-DF2": 1.86, "HSE06+D3(BJ)": 2.16}, "binding against two clusters, of 4 and 2 atoms": {"r²SCAN+rVV10": 0.34, "PBEsol": 0.4, "rev-vdW-DF2": 0.35, "HSE06+D3(BJ)": -0.05}, "binding against two clusters, of 3 and 3 atoms": {"r²SCAN+rVV10": -0.12, "PBEsol": -0.2, "rev-vdW-DF2": -0.43}}, "agreement_on_the_sign": {"binding per atom, against lone adatoms": "all 4 methods agree"}, "forms_not_found": {"flat": "Of the flat structures that r²SCAN+rVV10 followed, 2 became heaped."}, "structures_in_r²SCAN+rVV10": {"surface_cell_ang": [[12.69, 0.0], [-6.35, 10.99]], "heaped": {"shape": "three-dimensional", "raised_atoms": 1, "distances_between_neighbours_ang": [2.67, 2.68, 2.7, 2.7, 2.72, 2.73, 2.83, 2.84, 2.86, 2.9, 2.97, 3.08], "each_atom's_nearest_in_the_slab_ang": ["Mo 2.87, Mo 2.90, Mo 2.97, S 3.05, S 3.10, S 3.23", "S 2.54", "S 4.48", "S 2.60", "S 2.51", "S 2.69, S 2.79"], "heights_over_the_clean_slab's_highest_atom_but_H_ang": [0.6, 2.22, 3.43, 2.26, 2.25, 2.16], "largest_move_of_a_slab_atom_but_H_ang": 0.14, "bader_charge_e": 0.78, "atoms'_Hirshfeld_moments_muB": [0.1, 0.0, 0.0, 0.0, 0.0, 0.0], "moment_of_the_cell_muB": 2.0, "highest_filled_and_lowest_empty_level_on_the_mesh_from_the_vacuum_eV": [-4.21, -3.75], "binding_within_the_cluster_lifted_off_and_frozen_eV": 8.62, "binding_of_that_frozen_cluster_to_the_slab_eV": 4.38, "distance_to_its_periodic_image_ang": 8.1, "atoms_from_its_middle_ang": ["Ag -0.01 0.29 -1.55", "Ag 1.63 -1.37 0.06", "Ag -0.02 0.44 1.28", "Ag -2.39 0.94 0.10", "Ag -1.45 -1.55 0.10", "Ag 2.23 1.25 0.01"], "nearest_slab_atoms_ang": ["S -1.55 -2.55 -2.20", "S 1.61 -2.54 -2.19", "S -3.17 0.18 -2.26", "S 3.22 0.18 -2.25", "S 1.62 2.85 -2.18", "Mo -1.59 1.08 -3.82", "Mo 1.64 1.08 -3.81", "Mo 0.03 -1.67 -3.78", "S -1.56 2.85 -2.18"]}}, "states_in_HSE06+D3(BJ)": {"heaped": {"moment_of_the_cell_muB": 2.0, "highest_filled_and_lowest_empty_level_on_the_mesh_from_the_vacuum_eV": [-4.51, -3.43]}, "clean slab": {"band_edges_from_the_vacuum_on_a_3x3_mesh_through_Gamma_eV": [-6.25, -4.62]}}, "lone_adatom": {"binding_against_the_free_atom_eV": {"r²SCAN+rVV10": 2.67, "PBEsol": 2.57, "rev-vdW-DF2": 2.28, "HSE06+D3(BJ)": 2.9}, "in_r²SCAN+rVV10": {"each_atom's_nearest_in_the_slab_ang": ["Mo 2.79, Mo 2.82, Mo 2.82, S 3.12, S 3.12, S 3.19"], "heights_over_the_clean_slab's_highest_atom_but_H_ang": [0.51], "largest_move_of_a_slab_atom_but_H_ang": 0.12, "bader_charge_e": 0.14, "atoms'_Hirshfeld_moments_muB": [0.1], "moment_of_the_cell_muB": 1.0, "highest_filled_and_lowest_empty_level_on_the_mesh_from_the_vacuum_eV": [-4.88, -4.52]}}, "free_atom's_unpaired_electrons": {"r²SCAN+rVV10": 1.0, "PBEsol": 1.0, "rev-vdW-DF2": 1.0, "HSE06+D3(BJ)": 1.0}, "bulk_metal_cohesive_energy_eV": {"r²SCAN+rVV10": 3.17, "PBEsol": 3.09, "rev-vdW-DF2": 2.77}, "clean_slab_in_r²SCAN+rVV10": {"band_edges_from_the_vacuum_on_a_3x3_mesh_through_Gamma_eV": [-6.02, -4.85]}, "other_runs": "Those of the lone adatom, the clean slab and the other references are in this pair's record of two atoms, and each smaller cluster's in its own.", "run_times": ["relaxations with a learned potential, and not DFT, 4 runs (53 atoms): 1 to 24 s each on one shared H100.", "search for a cluster's structures on the learned potential PET-MAD-S v1.6.0 (53 atoms): 203 s on 8 vCPUs (AMD EPYC).", "search for a cluster's structures on the learned potential PET-OMat-S v1.0.0 (53 atoms): 318 s on 8 vCPUs (AMD EPYC).", "r²SCAN+rVV10 points of a first look at a cluster (first steps chosen on PET-MAD-S v1.6.0, corrected to them), in the DFT code, 6 runs (53 atoms): 109 to 527 s each on 8 vCPUs (AMD EPYC, Intel Xeon).", "r²SCAN+rVV10 points of a first look at a cluster (first steps chosen on PET-OMat-S v1.0.0, corrected to them), in the DFT code, 3 runs (53 atoms): 74 to 157 s each on 8 vCPUs (AMD EPYC, Intel Xeon).", "r²SCAN+rVV10 points of a first look at a cluster, in the DFT code, 4 runs (53 atoms): 68 to 100 s each on 8 vCPUs (AMD EPYC).", "r²SCAN+rVV10 points that relax a cluster (first steps chosen on PET-MAD-S v1.6.0, corrected to them), in the DFT code, 2 runs (53 atoms): 39 to 99 s each on 8 vCPUs (AMD EPYC).", "r²SCAN+rVV10 points that relax a cluster, in the DFT code, 2 runs (53 atoms): 50 to 115 s each on 8 vCPUs (AMD EPYC, Intel Xeon).", "r²SCAN+rVV10 points that relax a cluster, with the search for lower states (first steps chosen on PET-MAD-S v1.6.0, corrected to them), in the DFT code (53 atoms): 468 s on 16 vCPUs (Intel Xeon).", "r²SCAN+rVV10 points that relax a cluster, with the search for lower states, in the DFT code (53 atoms): 616 s on 16 vCPUs (Intel Xeon).", "PBEsol points that relax a cluster, with the search for lower states (first steps chosen on PET-MAD-S v1.6.0, corrected to them), in the DFT code (53 atoms): 125 s on 16 vCPUs (AMD EPYC).", "rev-vdW-DF2 points that relax a cluster, with the search for lower states (first steps chosen on PET-MAD-S v1.6.0, corrected to them), in the DFT code (53 atoms): 412 s on 16 vCPUs (Intel Xeon).", "HSE06+D3(BJ) single point of a cluster on its slab, with the search for lower states, in the DFT code (53 atoms): 553 s on 32 vCPUs (AMD EPYC).", "r²SCAN+rVV10 single points of a cluster lifted off its slab, with the search for lower states, in the DFT code (6 atoms): 395 s on 8 vCPUs (Intel Xeon)."]}